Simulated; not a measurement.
{"formula": "Sr2ZnPoO6", "space_group": "C2/m", "property": "Bader charges", "method": {"name": "r²SCAN, with Bader's analysis of the density", "program": "our DFT code", "known_error": "In our tests on over 100 crystals, our DFT code's and VASP's mean charges of an element differed by 0.01 e in the median, and by about 0.3 e at most, in perchlorates, where our DFT code's match a calculation with all the electrons."}, "notes": ["A Bader charge is not an oxidation state: in a salt it's usually smaller, and in an alloy it also counts how the atoms share the space.", "Our own script averages the atoms' charges, and gives any maximum of the density on a bond between two like atoms of a non-metal or metalloid to those atoms.", "The values leave out spin–orbit coupling.", "The remaining notes are on the crystal's structure and ground state.", "Nearly all the compounds of Po from which the hull is built are copies of like elements' compounds, so a missing competing phase is likelier than usual.", "The gap of an oxide of Zn, Cd, In or tetravalent Sn in r²SCAN is often half the real one."], "structure": {"cell": {"a": 9.93, "b": 5.724, "c": 5.8, "beta": 125.64}, "sites": [["Sr", "4i", 0.2508, 0, 0.7436], ["Zn", "2a", 0, 0, 0], ["Po", "2d", 0, 0.5, 0.5], ["O", "4i", 0.2524, 0, 0.1775], ["O", "8j", 0.0412, 0.251, 0.2953]], "relaxed_in": "r²SCAN", "starting_structure": "a guess, made by putting other elements into another crystal's structure, with its cell estimated from like compounds, by learned potentials and a fit to DFT's volumes"}, "values": {"mean_charges_e": {"Sr": 1.64, "Zn": 1.44, "Po": 2.94, "O": -1.28}, "mean_basin_volumes_Å3": {"Sr": 16.4, "Zn": 8.4, "Po": 11.4, "O": 13.6}}, "ground_state": {"method": "r²SCAN", "program": "our DFT code", "energy_above_hull_meV_per_atom": 0, "magnetic_order": "none"}, "run_times": {"this_property": ["Our DFT code, r²SCAN single point with Bader charges (10 atoms, 300 k-points): 24 s on 4 vCPUs (Intel Xeon)."]}}